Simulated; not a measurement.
{"formula": "La4Rh", "space_group": "Pm", "property": "magnetic ground state among collinear orders", "method": {"name": "r²SCAN", "program": "dft", "known_error": "On metals with no moment on V to Ni or in an f shell in our tests, it told rightly whether a magnet has a net moment or is an antiferromagnet in 4 of 7, gave moments to 7 of 18 that have no magnetic order, and made weak magnets' moments several times too large. Its competing phases and elements may have used any of our builds. Put on one zero, their energies agreed within 0.13 meV per atom in nine of ten, but about one magnetic run in fifty ended in another state."}, "notes": ["The moments are spins alone, and a site's is that within a sphere whose radius is about 0.4 of its atom's shortest bond.", "A label such as La1 counts that element's sites, in the structure's order.", "The polarisation is averaged over about 0.1 eV."], "caution": "Some of these results are doubtful; see the notes after them.", "values": {"magnetic_order": "ferromagnetic", "kind_of_order_is_decided_in_this_method": false, "net_moment_μB_per_formula_unit": 0.62, "magnetisation_T": 0.043, "site_moments_μB": {"La1": 0.05, "La2": 0.05, "La4": 0.05, "La5": 0.08, "La6": 0.05, "La7": 0.03, "La8": 0.05}, "spin_polarisation_at_fermi_level_percent": 0, "list_of_orders": [{"order": "parallel spins", "energy_meV_per_magnetic_atom": 0}, {"order": "no moments", "energy_meV_per_magnetic_atom": 5.1}]}, "structure": {"cell": {"a": 6.635, "b": 10.325, "c": 7.3, "beta": 90.53}, "sites": [["La", "1a", 0, 0, 0], ["La", "1a", 0.193, 0, 0.5024], ["La", "1b", 0.5041, 0.5, 0.5572], ["La", "1b", 0.6864, 0.5, 0.0788], ["La", "2c", 0.0084, 0.3191, 0.7113], ["La", "2c", 0.1739, 0.3189, 0.2136], ["La", "2c", 0.5197, 0.1776, 0.8751], ["La", "2c", 0.6728, 0.1815, 0.3728], ["Rh", "1a", 0.4172, 0, 0.17], ["Rh", "1a", 0.7719, 0, 0.67], ["Rh", "1b", 0.9299, 0.5, 0.4173]], "relaxed_in": "r²SCAN", "starting_structure": "a guess, made by putting other elements into another crystal's structure, and relaxing or resizing it with learned potentials"}, "ground_state": {"method": "r²SCAN", "program": "dft", "energy_above_hull_meV_per_atom": 21}, "notes_on_the_results": {"notes": ["By their coarse meshes of k-points, the list's energies can be several meV off.", "The magnetic order is undecided, since the lowest states are too close to rank with confidence. One of them has no moments, and the values are for another. DFT often gives a metal weak moments that the real one lacks, so this one's may not be real.", "This is the lowest state found from 11 collinear starts. The list's distances and energies, per magnetic atom, are from rougher runs with fewer k-points, on the structure relaxed from parallel spins. With the two compared states relaxed and with the full k-points, the best other state lies 3.9 meV per magnetic atom higher. Most of the moment lies outside the spheres of the atoms that count as magnetic, so these energies aren't couplings between those atoms' spins. The atoms that count as magnetic here are 3/4 of the La."]}}